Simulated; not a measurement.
{"material": "Imm2 SrSi₆N₈(010) on Fddd RuAl₂(001)", "family": "junctions of semiconductors and insulators", "design": {"substrate": "RuAl2", "film": "SrSi6N8", "fit": 1}, "method": "One abrupt interface between two stoichiometric slabs in vacuum, at 0 K, with the film strained to the substrate. Indices are on the axes of each space group's standard setting. Each crystal was relaxed beforehand in r²SCAN+rVV10 in VASP. The learned potential PET-MAD ranked its faces and endings, and with D3 chose the arrangement, and but for magnetic metals and some other magnets set the film's thinning and inner displacements and each slab's far face, which DFT holds as they are. r²SCAN+rVV10 in our DFT code (PAW, 480 eV, dipole correction) relaxed up to 6 Å on each side of the interface, and the same atoms of each slab alone, for up to three pairs of endings. The values are those of the pair with the highest work of separation less the cost of its two cuts, which is the potential's less what the bare slabs gain in DFT. Band edges are those of the unstrained bulk crystals in HSE06, plus any spin–orbit shift from r²SCAN in VASP, lined up by the atoms' potentials in each slab's middle, and followed to the interface along any field there.", "check_against_measurements": {"summary": "The valence offsets were compared with published measurements on 103 pairs, whatever face was measured, and the conduction offsets on 40, many of them derived from measured gaps. They were 0.91 and 0.93 eV off (root mean square). Half of the valence offsets were within 0.38 eV, but 19 missed by over 1 eV, and the worst by 3.9 eV. Sorted afterwards, those with a face that is said to be made neutral by a partly filled plane, or with a warning of a field, did no better than predicting no change, and those with a gap of over 6 eV were about 1.2 eV off. The work and the dipole are unchecked. About a fifth of the library was added after this comparison: most of its magnets, ordered alloys and semimetals, every crystal of over 24 atoms, and those with Pr, Nd or a noble gas.", "properties": {"valence offset": {"bar": "missed, with a mean error in a change of 0.92 eV, against a bar of 0.35 and 1.76 for predicting no change", "least_change_taken_as_resolved": "0.95 eV"}, "conduction offset": {"bar": "missed, with a mean error in a change of 0.70 eV, against a bar of 0.35 and 1.42 for predicting no change", "least_change_taken_as_resolved": "0.95 eV"}}}, "known_limit": "Our DFT code often warns that a k-mesh, which is shifted off Γ, lacks the crystal's symmetry. For 107 bulk crystals with that warning, the HSE06 gaps were within 0.1 eV of VASP's. Its effect on the slabs is untested.", "warnings": ["Nothing tests how far the two crystals would react in time, or whether this interface could be grown. Other faces, endings or oxygen contents can give very different values."], "caution": "Some of these results are doubtful; see the notes after them.", "substrate": {"formula": "RuAl2", "space_group": "Fddd", "lattice_lengths_A": [4.699, 7.963, 8.772], "face": "(001)", "cells_in_the_ending": 1, "outer_planes_before_relaxing": "RuAl₂, RuAl₂ at 2.2 Å", "on_the_relaxed_bare_face": "each element's outermost atom lies at a depth of 0.0 Å for Al and 0.1 Å for Ru", "hse06_gap_eV": 0.59, "r2scan_rvv10_gap_without_spin_orbit_coupling_eV": 0.18, "spin_orbit_coupling_included": true, "bare_ionisation_energy_eV": 4.37, "bare_electron_affinity_eV": 3.78}, "film": {"formula": "SrSi6N8", "space_group": "Imm2", "lattice_lengths_A": [7.863, 9.268, 4.807], "face": "(010)", "cells_in_the_ending": 1, "outer_planes_before_relaxing": "N₃, Si₂ at 0.3 Å, Si at 0.7 Å, SrN₂ at 1.8 Å", "on_the_relaxed_bare_face": "each element's outermost atom lies at a depth of 0.0 Å for N, 0.5 Å for Si and 1.6 Å for Sr", "note": "The lattice lengths are the unstrained crystal's, and the bare levels the strained film's.", "hse06_gap_eV": 4.44, "r2scan_rvv10_gap_without_spin_orbit_coupling_eV": 3.67, "spin_orbit_coupling_included": true, "bare_ionisation_energy_eV": 6.87, "bare_electron_affinity_eV": 2.42}, "fit": "1 cell of SrSi₆N₈(010) on 2 of RuAl₂(001), with [001] along [100], in 37.4 Å² and 126 atoms; the film is strained by +1.3% and −2.2% in the plane and +0.2% along its normal", "values": {"valence_offset_eV": -1.68, "conduction_offset_eV": 2.17, "work_of_separation_J_per_m2": 2.25, "shortest_distance_across_A": 1.9, "interface_dipole_eV": 0.82, "alignment": "straddling (type I), with the lower conduction edge in RuAl₂ and the higher valence edge in RuAl₂"}, "standard_errors": {}, "definitions": {"valence_offset_eV": "The film's valence edge less the substrate's.", "conduction_offset_eV": "The film's conduction edge less the substrate's.", "work_of_separation_J_per_m2": "The energy to part the interface into two relaxed slabs, with the film still strained.", "shortest_distance_across_A": "The shortest distance between an atom of the substrate and one of the film.", "interface_dipole_eV": "How far joining raises the film's levels against the substrate's, from where a common vacuum level puts them."}, "search": ["the learned potential PET-MAD, with D3's dispersion, relaxed 32 placings, and has a work of separation of 2.34 J/m² for this one", "RuAl₂ ends, before relaxing and in one cell of its face, in RuAl₂, RuAl₂ at 2.2 Å", "SrSi₆N₈ ends, before relaxing and in one cell of its face, in N₃, Si₂ at 0.3 Å, Si at 0.7 Å, SrN₂ at 1.8 Å"], "other_endings": [], "bonding": "shortest distance across 1.90 Å (N–Al, the film's atom first); contacts within 1.17 times their covalent radii and 0.7 Å of both atoms' shortest: N–Al 5.3 per nm² at 1.90–1.99 Å, N–Ru 2.7 per nm² at 2.13 Å, Si–Ru 5.3 per nm² at 2.49–2.75 Å", "structure": {"cell_A": [[-2.388, 4.047, 0.0], [-6.857, -4.047, 0.0], [0.0, 0.0, 56.0]], "symbols": "Ru Al Al Ru Al Al Ru Al Al Ru Al Al Ru Al Al Ru Al Al Ru Al Al Ru Al Al Ru Al Al Ru Al Al Ru Al Al Ru Al Al Ru Al Al Ru Al Al Ru Al Al Ru Al Al Ru Al Al Ru Al Al Ru Al Al Ru Al Al Ru Al Al Ru Al Al N N N Si Si Si Sr N N Si Si Si N N N N N N Si Si Si Sr N N Si Si Si N N N N N N Si Si Si Sr N N Si Si Si N N N N N N Si Si Si Sr N N Si Si Si N N N", "substrate_atoms": 66, "positions_from_the_learned_potential_A": [[-3.51, 2.02, 7.51], [-1.14, 0.65, 7.31], [-8.12, -0.66, 7.31], [-4.63, -0.0, 9.65], [-2.36, 1.32, 9.58], [-6.89, -1.33, 9.58], [-2.31, -0.0, 11.81], [-2.33, 2.71, 11.78], [-6.91, -2.71, 11.78], [-1.19, 2.02, 13.97], [-5.79, -0.69, 13.97], [-3.45, 0.69, 13.97], [-3.51, 2.02, 16.17], [-1.14, 0.69, 16.17], [-8.11, -0.69, 16.17], [-4.62, -0.0, 18.36], [-2.37, 1.33, 18.36], [-6.88, -1.33, 18.36], [-2.31, -0.0, 20.55], [-2.33, 2.72, 20.55], [-6.91, -2.72, 20.55], [-1.19, 2.02, 22.75], [-5.79, -0.69, 22.75], [-3.45, 0.69, 22.75], [-3.5, 2.02, 24.92], [-1.14, 0.69, 24.95], [-8.11, -0.69, 24.95], [-4.63, -0.01, 27.03], [-2.38, 1.35, 27.16], [-6.88, -1.33, 27.17], [-2.38, -0.07, 29.23], [-2.46, 2.63, 29.47], [-6.95, -2.73, 29.4], [-5.74, -2.03, 7.51], [-5.76, 0.65, 7.31], [-3.49, -0.66, 7.31], [-2.39, 4.04, 9.65], [-6.99, 1.32, 9.58], [-2.27, -1.33, 9.58], [-6.94, -0.0, 11.81], [-4.57, -1.34, 11.78], [-4.68, 1.33, 11.78], [-5.82, 2.02, 13.97], [-1.17, -0.69, 13.97], [-5.69, -3.36, 13.97], [-5.74, -2.02, 16.17], [-5.76, 0.69, 16.17], [-3.48, -0.69, 16.17], [0.0, 0.0, 18.36], [-4.6, -2.72, 18.36], [-2.26, -1.33, 18.36], [-6.93, -0.0, 20.55], [-4.57, -1.33, 20.55], [-4.68, 1.33, 20.55], [-5.82, 2.02, 22.75], [-1.17, -0.69, 22.75], [-8.07, 0.69, 22.75], [-5.76, -2.02, 24.92], [-5.77, 0.7, 24.92], [-3.49, -0.69, 24.91], [-9.24, -0.0, 27.13], [-4.61, -2.69, 27.11], [-2.26, -1.32, 27.08], [-6.93, 0.06, 29.25], [-4.61, -1.28, 29.37], [-4.7, 1.3, 29.25], [-2.2, -0.09, 48.69], [-4.84, -1.64, 48.69], [-4.73, 1.19, 48.55], [-3.06, 1.19, 48.16], [-5.53, -0.27, 48.15], [-3.2, -1.4, 48.21], [-6.71, -3.3, 47.01], [-6.63, -0.24, 46.92], [-2.56, 2.16, 46.92], [-3.22, -1.37, 45.78], [-5.82, -0.15, 45.41], [-3.03, 1.5, 45.42], [-4.76, 1.25, 45.25], [-4.82, -1.51, 45.09], [-2.32, -0.04, 45.09], [-6.95, -0.03, 44.11], [-2.58, 2.54, 44.12], [-7.0, -2.79, 43.99], [-5.28, -2.54, 43.77], [-1.2, -0.14, 43.77], [-7.84, -1.37, 43.47], [-4.48, 0.75, 42.29], [-1.95, -0.23, 42.29], [-4.84, -1.91, 42.29], [-7.84, -1.37, 41.11], [-1.2, -0.14, 40.8], [-5.27, -2.54, 40.8], [-7.0, -2.79, 40.58], [-2.58, 2.54, 40.45], [-6.95, -0.04, 40.45], [-2.32, -0.03, 39.47], [-4.82, -1.51, 39.48], [-4.77, 1.25, 39.35], [-3.04, 1.5, 39.13], [-5.82, -0.14, 39.13], [-3.22, -1.37, 38.82], [-6.72, -3.3, 37.64], [-6.57, -0.23, 37.64], [-2.61, 2.14, 37.64], [-3.22, -1.37, 36.46], [-5.81, -0.14, 36.16], [-3.05, 1.5, 36.16], [-4.77, 1.25, 35.96], [-4.81, -1.51, 35.81], [-2.32, -0.04, 35.82], [-6.95, -0.04, 34.86], [-2.6, 2.53, 34.85], [-6.99, -2.81, 34.75], [-5.26, -2.55, 34.5], [-1.22, -0.15, 34.48], [-7.84, -1.39, 34.27], [-4.46, 0.73, 32.91], [-2.02, -0.19, 33.01], [-4.82, -1.88, 33.0], [-7.85, -1.38, 31.98], [-1.32, -0.18, 31.46], [-5.28, -2.7, 31.62], [-7.02, -2.8, 31.38], [-2.57, 2.55, 31.35], [-6.86, -0.11, 31.42]], "relaxed_positions_A": [[-3.51, 2.02, 7.51], [-1.14, 0.65, 7.31], [-8.12, -0.66, 7.31], [-4.63, -0.0, 9.65], [-2.36, 1.32, 9.58], [-6.89, -1.33, 9.58], [-2.31, -0.0, 11.81], [-2.33, 2.71, 11.78], [-6.91, -2.71, 11.78], [-1.19, 2.02, 13.97], [-5.79, -0.69, 13.97], [-3.45, 0.69, 13.97], [-3.51, 2.02, 16.17], [-1.14, 0.69, 16.17], [-8.11, -0.69, 16.17], [-4.62, 0.0, 18.36], [-2.37, 1.33, 18.36], [-6.88, -1.33, 18.36], [-2.31, 0.0, 20.55], [-2.33, 2.72, 20.55], [-6.91, -2.72, 20.55], [-1.19, 2.02, 22.75], [-5.79, -0.69, 22.75], [-3.45, 0.69, 22.75], [-3.5, 2.02, 24.94], [-1.14, 0.69, 24.96], [-8.11, -0.69, 24.96], [-4.65, -0.01, 27.08], [-2.38, 1.35, 27.16], [-6.88, -1.34, 27.19], [-2.38, -0.07, 29.29], [-2.43, 2.67, 29.45], [-6.93, -2.72, 29.44], [-5.74, -2.03, 7.51], [-5.76, 0.65, 7.31], [-3.49, -0.66, 7.31], [-2.39, 4.04, 9.65], [-6.99, 1.32, 9.58], [-2.27, -1.33, 9.58], [-6.94, -0.0, 11.81], [-4.57, -1.34, 11.78], [-4.68, 1.33, 11.78], [-5.82, 2.02, 13.97], [-1.17, -0.69, 13.97], [-5.69, -3.36, 13.97], [-5.74, -2.02, 16.17], [-5.76, 0.69, 16.17], [-3.48, -0.69, 16.17], [0.0, 0.0, 18.36], [-4.6, -2.72, 18.36], [-2.26, -1.33, 18.36], [-6.93, 0.0, 20.55], [-4.57, -1.33, 20.55], [-4.68, 1.33, 20.55], [-5.82, 2.02, 22.75], [-1.17, -0.69, 22.75], [-8.07, 0.69, 22.75], [-5.76, -2.02, 24.94], [-5.78, 0.7, 24.92], [-3.5, -0.69, 24.92], [-9.23, 0.01, 27.19], [-4.6, -2.69, 27.12], [-2.26, -1.31, 27.09], [-6.86, 0.07, 29.34], [-4.6, -1.28, 29.37], [-4.66, 1.3, 29.25], [-2.17, -0.11, 48.77], [-4.81, -1.67, 48.77], [-4.7, 1.16, 48.63], [-3.03, 1.16, 48.23], [-5.5, -0.29, 48.23], [-3.17, -1.43, 48.29], [-6.68, -3.32, 47.09], [-6.6, -0.27, 46.99], [-2.53, 2.13, 47.0], [-3.19, -1.39, 45.86], [-5.79, -0.17, 45.49], [-3.0, 1.48, 45.49], [-4.73, 1.22, 45.32], [-4.79, -1.54, 45.17], [-2.29, -0.07, 45.17], [-6.92, -0.06, 44.19], [-2.55, 2.52, 44.2], [-6.97, -2.82, 44.06], [-5.25, -2.57, 43.84], [-1.17, -0.16, 43.85], [-7.81, -1.4, 43.54], [-4.45, 0.73, 42.36], [-1.92, -0.26, 42.36], [-4.81, -1.93, 42.36], [-7.81, -1.4, 41.18], [-1.17, -0.17, 40.87], [-5.24, -2.57, 40.87], [-6.97, -2.82, 40.66], [-2.55, 2.51, 40.52], [-6.92, -0.06, 40.53], [-2.29, -0.06, 39.55], [-4.79, -1.53, 39.56], [-4.74, 1.23, 39.42], [-3.01, 1.48, 39.2], [-5.79, -0.17, 39.21], [-3.19, -1.4, 38.9], [-6.69, -3.32, 37.72], [-6.54, -0.26, 37.72], [-2.58, 2.12, 37.72], [-3.19, -1.4, 36.54], [-5.78, -0.16, 36.23], [-3.02, 1.47, 36.24], [-4.74, 1.23, 36.03], [-4.78, -1.53, 35.87], [-2.3, -0.06, 35.88], [-6.92, -0.06, 34.92], [-2.57, 2.51, 34.92], [-6.96, -2.84, 34.79], [-5.23, -2.57, 34.55], [-1.19, -0.18, 34.54], [-7.81, -1.41, 34.32], [-4.42, 0.69, 32.98], [-1.97, -0.25, 33.06], [-4.79, -1.91, 33.05], [-7.83, -1.43, 32.03], [-1.28, -0.24, 31.51], [-5.25, -2.73, 31.67], [-6.98, -2.83, 31.43], [-2.52, 2.52, 31.34], [-6.85, -0.15, 31.46]], "largest_force_eV_per_A": 0.073}, "notes_on_the_results": {"warnings": ["Alone, the slab of RuAl₂ has states deep in its gap, as a face that isn't fully reconstructed does. Its bare levels, the dipole and the work may therefore be far from a real surface's, and so may the line-up where the crystals hardly bond.", "The joined cell has next to no gap in r²SCAN, so the offsets depend on how the states there are filled."]}, "run_times": ["structure search with the learned potential PET-MAD and D3 (126 atoms): 417 s on 16 vCPUs (AMD EPYC).", "r²SCAN+rVV10 potentials and edges of a bulk crystal in our DFT code, 2 runs (6 to 15 atoms): 6 to 15 s each on 16 vCPUs (AMD EPYC, Intel Xeon).", "HSE06 band edges of a bulk crystal in our DFT code, 2 runs (6 to 15 atoms): 12 s each on 16 vCPUs (AMD EPYC, Intel Xeon).", "r²SCAN+rVV10 relaxation of a slab in our DFT code, 3 runs (60 to 126 atoms): 57 to 509 s each on 16 vCPUs (AMD EPYC, Intel Xeon).", "r²SCAN+rVV10 single point of a slab in our DFT code, 3 runs (60 to 126 atoms): 32 to 138 s each on 16 vCPUs (AMD EPYC)."]}